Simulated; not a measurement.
{"material": "P-6m2 InSe(0001) on F-43m GaP(111)B", "family": "junctions of semiconductors and insulators", "design": {"substrate": "GaP", "film": "InSe P-6m2", "fit": 1}, "method": "One abrupt interface between two stoichiometric slabs in vacuum, at 0 K, with the film strained to the substrate. Indices are on the axes of each space group's standard setting. Each crystal was relaxed beforehand in r²SCAN+rVV10 in VASP. The learned potential PET-MAD ranked its faces and endings, and with D3 chose the arrangement, and but for magnetic metals and some other magnets set the film's thinning and inner displacements and each slab's far face, which DFT holds as they are. r²SCAN+rVV10 in our DFT code (PAW, 480 eV, dipole correction) relaxed up to 6 Å on each side of the interface, and the same atoms of each slab alone, for up to three pairs of endings. The values are those of the pair with the highest work of separation less the cost of its two cuts, which is the potential's less what the bare slabs gain in DFT. Band edges are those of the unstrained bulk crystals in HSE06, plus any spin–orbit shift from r²SCAN in VASP, lined up by the atoms' potentials in each slab's middle, and followed to the interface along any field there.", "check_against_measurements": {"summary": "The valence offsets were compared with published measurements on 103 pairs, whatever face was measured, and the conduction offsets on 40, many of them derived from measured gaps. They were 0.91 and 0.93 eV off (root mean square). Half of the valence offsets were within 0.38 eV, but 19 missed by over 1 eV, and the worst by 3.9 eV. Sorted afterwards, those with a face that is said to be made neutral by a partly filled plane, or with a warning of a field, did no better than predicting no change, and those with a gap of over 6 eV were about 1.2 eV off. The work and the dipole are unchecked. About a fifth of the library was added after this comparison: most of its magnets, ordered alloys and semimetals, every crystal of over 24 atoms, and those with Pr, Nd or a noble gas.", "properties": {"valence offset": {"bar": "missed, with a mean error in a change of 0.92 eV, against a bar of 0.35 and 1.76 for predicting no change", "least_change_taken_as_resolved": "0.95 eV"}, "conduction offset": {"bar": "missed, with a mean error in a change of 0.70 eV, against a bar of 0.35 and 1.42 for predicting no change", "least_change_taken_as_resolved": "0.95 eV"}}}, "known_limit": "Our DFT code often warns that a k-mesh, which is shifted off Γ, lacks the crystal's symmetry. For 107 bulk crystals with that warning, the HSE06 gaps were within 0.1 eV of VASP's. Its effect on the slabs is untested.", "warnings": ["Nothing tests how far the two crystals would react in time, or whether this interface could be grown. Other faces, endings or oxygen contents can give very different values."], "caution": "Some of these results are doubtful; see the notes after them.", "substrate": {"formula": "GaP", "space_group": "F-43m", "lattice_lengths_A": [5.434, 5.434, 5.434], "face": "(111)B", "cells_in_the_ending": 4, "outer_planes_before_relaxing": "Ga, P₄ at 2.4 Å", "on_the_relaxed_bare_face": "each element's outermost atom lies at a depth of 0.0 Å for Ga and 0.9 Å for P", "hse06_gap_eV": 2.21, "r2scan_rvv10_gap_without_spin_orbit_coupling_eV": 1.79, "spin_orbit_coupling_included": true, "bare_ionisation_energy_eV": 5.19, "bare_electron_affinity_eV": 2.97}, "film": {"formula": "InSe", "space_group": "P-6m2", "lattice_lengths_A": [4.026, 4.026, 16.891], "face": "(0001)", "cells_in_the_ending": 1, "outer_planes_before_relaxing": "Se, In at 1.3 Å", "on_the_relaxed_bare_face": "each element's outermost atom lies at a depth of 0.0 Å for Se and 1.4 Å for In", "note": "The lattice lengths are the unstrained crystal's, and the bare levels the strained film's.", "hse06_gap_eV": 1.1, "r2scan_rvv10_gap_without_spin_orbit_coupling_eV": 0.79, "spin_orbit_coupling_included": true, "bare_ionisation_energy_eV": 5.58, "bare_electron_affinity_eV": 4.48}, "fit": "4 cells of InSe(0001) on 4 of GaP(111)B, with [11-20] along [10-1], in 51.2 Å² and 128 atoms; the film is strained by −4.5% and −4.5% in the plane and +3.1% along its normal", "values": {"valence_offset_eV": -1.08, "conduction_offset_eV": -2.19, "work_of_separation_J_per_m2": 0.38, "shortest_distance_across_A": 2.53, "interface_dipole_eV": -0.69, "alignment": "staggered (type II), with the lower conduction edge in InSe and the higher valence edge in GaP"}, "standard_errors": {"valence_offset_eV": 0.2, "conduction_offset_eV": 0.2, "interface_dipole_eV": 0.2}, "definitions": {"valence_offset_eV": "The film's valence edge less the substrate's.", "conduction_offset_eV": "The film's conduction edge less the substrate's.", "work_of_separation_J_per_m2": "The energy to part the interface into two relaxed slabs, with the film still strained.", "shortest_distance_across_A": "The shortest distance between an atom of the substrate and one of the film.", "interface_dipole_eV": "How far joining raises the film's levels against the substrate's, from where a common vacuum level puts them.", "standard_errors": "Rough allowances for tied endings, a field in a slab, charge in r²SCAN's bands or a semimetal's gap on the k-mesh. They aren't statistical, and leave out the method's own error."}, "search": ["the learned potential PET-MAD, with D3's dispersion, relaxed 32 placings of 2 pairs of endings, and has a work of separation of 0.45 J/m² for this one", "GaP(111)B is made neutral by a partly filled outer plane, and ends, before relaxing and in 4 cells of its face, in Ga, P₄ at 2.4 Å", "InSe ends, before relaxing and in one cell of its face, in Se, In at 1.3 Å"], "other_endings": ["in the same DFT with GaP ending in P₃, Ga₄ at 0.8 Å, which ranks 0.26 J/m² behind: valence offset +0.77 eV, conduction offset −0.34 eV, dipole −0.15 eV and work of separation 0.25 J/m², with a bare ionisation energy of 6.50 eV for GaP and Se–P nearest across (its joined cell's furthest atom, of Ga, moved 0.49 Å; less sure, for states deep in a bare slab's gap)"], "bonding": "shortest distance across 2.53 Å (Se–Ga, the film's atom first); contacts within 1.17 times their covalent radii and 0.7 Å of both atoms' shortest: Se–Ga 2.0 per nm² at 2.53 Å", "structure": {"cell_A": [[7.685, 0.0, 0.0], [-3.843, 6.656, 0.0], [0.0, 0.0, 71.68]], "symbols": "Ga Ga Ga P P P P Ga Ga Ga Ga P P P P Ga Ga Ga Ga P P P P Ga Ga Ga Ga P P P P Ga Ga Ga Ga P P P P Ga Ga Ga Ga P P P P Ga Ga Ga Ga P P P P Ga Ga Ga Ga P P P P Ga Se In In Se Se In In Se Se In In Se Se In In Se Se In In Se Se In In Se Se In In Se Se In In Se Se In In Se Se In In Se Se In In Se Se In In Se Se In In Se Se In In Se Se In In Se Se In In Se", "substrate_atoms": 64, "positions_from_the_learned_potential_A": [[0.14, 4.36, 7.24], [1.92, 1.27, 7.24], [3.71, 4.36, 7.24], [4.05, 2.1, 7.34], [1.92, 5.79, 7.34], [-0.21, 2.1, 7.34], [-1.92, 5.55, 7.41], [1.92, 5.56, 9.73], [3.85, 2.22, 9.73], [-1.92, 5.55, 9.82], [-0.01, 2.22, 9.73], [5.77, 3.32, 10.56], [7.68, 0.01, 10.56], [1.92, 3.33, 10.55], [3.85, 0.01, 10.56], [-0.0, 0.0, 12.9], [-1.92, 3.33, 12.9], [3.84, 0.0, 12.9], [1.92, 3.33, 12.9], [0.0, 4.44, 13.69], [1.92, 1.11, 13.69], [3.84, 4.44, 13.69], [5.76, 1.11, 13.69], [1.92, 1.11, 16.04], [-0.0, 4.44, 16.04], [5.76, 1.11, 16.04], [3.84, 4.44, 16.04], [1.92, 5.55, 16.82], [3.84, 2.22, 16.82], [-1.92, 5.55, 16.82], [0.0, 2.22, 16.82], [3.84, 2.22, 19.18], [1.92, 5.55, 19.18], [-0.0, 2.22, 19.18], [-1.92, 5.55, 19.18], [-0.0, 0.0, 19.96], [-1.92, 3.33, 19.96], [3.84, 0.0, 19.96], [1.92, 3.33, 19.96], [-1.92, 3.33, 22.32], [-0.0, 0.0, 22.32], [1.92, 3.33, 22.32], [3.84, 0.0, 22.32], [1.92, 1.11, 23.1], [-0.0, 4.44, 23.1], [5.76, 1.11, 23.1], [3.84, 4.44, 23.1], [0.0, 4.39, 25.47], [1.89, 1.13, 25.47], [3.84, 4.44, 25.46], [5.8, 1.13, 25.47], [3.84, 2.21, 26.16], [1.91, 5.55, 26.16], [0.0, 2.22, 26.46], [-1.91, 5.55, 26.16], [1.81, 5.61, 28.49], [3.84, 2.08, 28.48], [-1.8, 5.61, 28.48], [0.0, 2.21, 29.04], [5.64, 3.4, 29.38], [3.85, 6.5, 29.39], [2.05, 3.4, 29.39], [-0.0, 6.65, 29.52], [3.85, 4.43, 30.59], [1.97, 3.33, 64.44], [3.9, 2.22, 63.08], [3.89, 2.22, 60.3], [1.97, 3.33, 58.94], [1.96, 1.1, 55.74], [1.96, 3.32, 54.37], [1.96, 3.33, 51.59], [1.96, 1.11, 50.23], [1.96, 3.32, 47.03], [3.88, 2.21, 45.66], [3.89, 2.22, 42.89], [1.97, 3.33, 41.52], [1.96, 1.1, 38.32], [1.96, 3.32, 36.97], [1.83, 3.25, 34.2], [1.97, 1.1, 32.74], [-1.87, 3.33, 64.44], [0.05, 2.22, 63.08], [0.05, 2.22, 60.3], [-1.87, 3.33, 58.94], [5.81, 1.1, 55.74], [-1.88, 3.32, 54.37], [-1.88, 3.33, 51.59], [5.81, 1.11, 50.23], [-1.88, 3.32, 47.03], [0.04, 2.21, 45.66], [0.05, 2.22, 42.89], [-1.87, 3.33, 41.52], [5.81, 1.1, 38.32], [-1.87, 3.32, 36.97], [-1.76, 3.25, 34.2], [5.79, 1.1, 32.75], [3.9, 0.0, 64.44], [1.97, 5.55, 63.08], [1.97, 5.55, 60.3], [0.05, 6.66, 58.94], [0.04, 4.43, 55.74], [0.04, 6.65, 54.37], [0.04, 6.65, 51.59], [0.04, 4.44, 50.23], [0.04, 6.65, 47.03], [1.96, 5.54, 45.66], [1.97, 5.55, 42.89], [0.05, 6.66, 41.52], [0.04, 4.43, 38.32], [0.04, 6.65, 36.94], [0.04, 6.65, 34.15], [0.04, 4.45, 32.74], [0.05, 0.0, 64.44], [-1.87, 5.55, 63.08], [-1.87, 5.55, 60.3], [-3.8, 6.66, 58.94], [3.89, 4.43, 55.74], [-3.8, 6.65, 54.37], [-3.8, 6.65, 51.59], [3.89, 4.44, 50.23], [-3.8, 6.65, 47.03], [-1.88, 5.54, 45.66], [-1.87, 5.55, 42.89], [-3.8, 6.66, 41.52], [3.89, 4.43, 38.32], [0.04, 0.0, 36.97], [0.04, 0.14, 34.2], [3.88, 4.43, 33.07]], "relaxed_positions_A": [[0.14, 4.36, 7.24], [1.92, 1.27, 7.24], [3.71, 4.36, 7.24], [4.05, 2.1, 7.34], [1.92, 5.79, 7.34], [-0.21, 2.1, 7.34], [-1.92, 5.55, 7.41], [1.92, 5.56, 9.73], [3.85, 2.22, 9.73], [-1.92, 5.55, 9.82], [-0.01, 2.22, 9.73], [5.77, 3.32, 10.56], [7.68, 0.01, 10.56], [1.92, 3.33, 10.55], [3.85, 0.01, 10.56], [0.0, 0.0, 12.9], [-1.92, 3.33, 12.9], [3.84, 0.0, 12.9], [1.92, 3.33, 12.9], [0.0, 4.44, 13.69], [1.92, 1.11, 13.69], [3.84, 4.44, 13.69], [5.76, 1.11, 13.69], [1.92, 1.11, 16.04], [0.0, 4.44, 16.04], [5.76, 1.11, 16.04], [3.84, 4.44, 16.04], [1.92, 5.55, 16.82], [3.84, 2.22, 16.82], [-1.92, 5.55, 16.82], [0.0, 2.22, 16.82], [3.84, 2.22, 19.18], [1.92, 5.55, 19.18], [0.0, 2.22, 19.18], [-1.92, 5.55, 19.18], [0.0, 0.0, 19.96], [-1.92, 3.33, 19.96], [3.84, 0.0, 19.96], [1.92, 3.33, 19.96], [-1.92, 3.33, 22.32], [0.0, 0.0, 22.32], [1.92, 3.33, 22.32], [3.84, 0.0, 22.32], [1.92, 1.11, 23.1], [0.0, 4.44, 23.1], [5.76, 1.11, 23.1], [3.84, 4.44, 23.1], [0.0, 4.4, 25.46], [1.9, 1.12, 25.46], [3.84, 4.44, 25.45], [5.79, 1.12, 25.46], [3.84, 2.21, 26.17], [1.91, 5.55, 26.17], [0.0, 2.22, 26.43], [-1.91, 5.55, 26.17], [1.81, 5.61, 28.5], [3.85, 2.08, 28.5], [-1.8, 5.61, 28.5], [0.01, 2.21, 28.95], [5.65, 3.39, 29.39], [3.85, 6.52, 29.39], [2.05, 3.39, 29.39], [0.0, 6.65, 29.56], [3.85, 4.43, 30.56], [1.97, 3.33, 64.44], [3.89, 2.22, 63.07], [3.88, 2.22, 60.3], [1.96, 3.33, 58.93], [1.96, 1.11, 55.73], [1.95, 3.32, 54.36], [1.96, 3.33, 51.59], [1.96, 1.11, 50.22], [1.95, 3.32, 47.02], [3.87, 2.22, 45.65], [3.88, 2.22, 42.88], [1.96, 3.33, 41.51], [1.96, 1.11, 38.31], [1.95, 3.32, 36.95], [1.82, 3.24, 34.19], [1.96, 1.1, 32.71], [-1.88, 3.33, 64.44], [0.04, 2.22, 63.07], [0.04, 2.22, 60.3], [-1.88, 3.33, 58.93], [5.8, 1.11, 55.73], [-1.89, 3.32, 54.36], [-1.89, 3.33, 51.59], [5.8, 1.11, 50.22], [-1.89, 3.32, 47.02], [0.03, 2.22, 45.65], [0.04, 2.22, 42.88], [-1.88, 3.33, 41.51], [5.8, 1.11, 38.31], [-1.88, 3.32, 36.95], [-1.75, 3.25, 34.19], [5.79, 1.1, 32.72], [3.89, 0.0, 64.44], [1.96, 5.55, 63.07], [1.96, 5.55, 60.3], [0.04, 6.66, 58.93], [0.03, 4.43, 55.73], [0.03, 6.65, 54.36], [0.03, 6.66, 51.59], [0.03, 4.44, 50.22], [0.03, 6.65, 47.02], [1.95, 5.54, 45.65], [1.96, 5.55, 42.88], [0.04, 6.66, 41.51], [0.03, 4.43, 38.31], [0.03, 6.65, 36.92], [0.03, 6.65, 34.11], [0.03, 4.44, 32.71], [0.04, 0.0, 64.44], [-1.88, 5.55, 63.07], [-1.88, 5.55, 60.3], [-3.81, 6.66, 58.93], [3.88, 4.43, 55.73], [-3.81, 6.65, 54.36], [-3.81, 6.66, 51.59], [3.88, 4.44, 50.22], [-3.81, 6.65, 47.02], [-1.89, 5.54, 45.65], [-1.88, 5.55, 42.88], [-3.81, 6.66, 41.51], [3.88, 4.43, 38.31], [0.03, 0.0, 36.95], [0.03, 0.15, 34.19], [3.87, 4.43, 33.09]], "largest_force_eV_per_A": 0.016}, "notes_on_the_results": {"warnings": ["The slab of GaP carries a field, by which its levels are put 0.12 eV higher at the interface than in its middle. The values are less sure for that.", "Alone, the slab of GaP has states deep in its gap, as a face that isn't fully reconstructed does. Its bare levels, the dipole and the work may therefore be far from a real surface's, and so may the line-up where the crystals hardly bond.", "In r²SCAN's narrower gaps the two crystals' bands overlap, so charge that passes between them may make the offsets too small.", "The joined cell has rearranged, moving an atom of Ga in GaP by 2.5 Å, and another search could end elsewhere.", "Alone, the slab of GaP has rearranged, moving an atom of Ga by 2.5 Å, much as in the joined cell. Its bare levels are that slab's, and the work is measured against it."]}, "run_times": ["structure search with the learned potential PET-MAD and D3 (128 atoms): 336 s on 16 vCPUs (AMD EPYC).", "r²SCAN+rVV10 potentials and edges of a bulk crystal in our DFT code, 2 runs (2 to 8 atoms): 3 to 7 s each on 16 vCPUs (AMD EPYC).", "HSE06 band edges of a bulk crystal in our DFT code, 2 runs (2 to 8 atoms): 8 to 10 s each on 16 vCPUs (AMD EPYC, Intel Xeon).", "r²SCAN+rVV10 relaxation of a slab in our DFT code, 5 runs (64 to 128 atoms): 78 to 1,047 s each on 16 vCPUs (AMD EPYC, Intel Xeon).", "r²SCAN+rVV10 single point of a slab in our DFT code, 5 runs (64 to 128 atoms): 62 to 368 s each on 16 vCPUs (AMD EPYC, Intel Xeon)."]}